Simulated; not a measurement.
{"material": "amorphous Al₄₁Si₄₁Ta₁₈ oxynitride with 38% N", "family": "silicate, aluminate and oxynitride glasses", "design": {"Al": 41, "Mg": 0, "Sr": 0, "La": 0, "Y": 0, "Sc": 0, "Ta": 18, "Ti": 0, "nitrogen": 38}, "nominal_atomic_percent": {"Al": 15.87, "Si": 15.87, "Ta": 6.97, "O": 38.01, "N": 23.29}, "method": "One small cell of this glass, which a learned potential quenched from the melt. r²SCAN in the DFT code relaxed the atoms without spin, in a cell whose volume the potential had set, and HSE06 was run on the result. A gap lies between a cell's highest filled and lowest empty levels at Γ, so tail and defect states count. The formation energy is from the elements' crystals and O₂ and N₂ molecules, with no correction. The quench is many orders of magnitude faster than any real melt's, and the glass has no hydrogen or pores, so a deposited film may be denser or lighter. This composition may crystallise, unmix or lose nitrogen when it is really melted.", "check_against_measurements": "None of these values has been checked against measurements.", "atoms_in_the_cell": {"Al": 13, "N": 19, "O": 32, "Si": 13, "Ta": 6}, "shows_crystalline_order": false, "formation_energy_ev_per_atom": -2.238, "r2scan_gap_ev": 3.123, "hse06_gap_ev": 4.034, "relaxation": {"converged": true, "steps": 6, "energy_change_ev": -0.193, "largest_force_left_ev_per_angstrom": 0.045}, "structure_from_the_learned_potential": {"cubic_cell_side_angstrom": 10.138, "positions_angstrom": {"Al": [[4.319, 4.165, 0.869], [7.846, 9.863, 4.887], [2.424, 4.007, 8.976], [8.751, 0.399, 1.54], [9.601, 9.962, 7.655], [2.451, 3.747, 3.531], [4.543, 5.553, 3.763], [3.045, 8.992, 5.54], [6.192, 2.106, 6.752], [9.656, 5.324, 9.872], [2.472, 5.641, 5.992], [0.599, 7.23, 5.14], [9.924, 4.035, 5.131]], "N": [[5.473, 9.12, 9.359], [6.251, 6.006, 2.994], [7.685, 6.088, 7.0], [3.05, 7.746, 9.048], [8.722, 5.44, 1.329], [8.766, 5.249, 4.067], [0.852, 0.216, 3.322], [2.748, 5.23, 7.687], [6.571, 3.846, 7.09], [8.112, 8.895, 8.1], [5.508, 5.873, 5.44], [8.013, 0.427, 3.204], [1.021, 4.04, 2.367], [1.898, 0.294, 5.992], [0.396, 7.565, 3.361], [9.575, 3.756, 6.927], [2.286, 8.703, 1.499], [3.151, 0.434, 9.042], [0.692, 3.723, 9.714]], "O": [[0.801, 6.396, 0.72], [9.282, 0.175, 5.889], [5.215, 6.192, 8.218], [6.896, 3.016, 3.054], [9.66, 1.415, 8.376], [4.652, 0.954, 1.083], [2.282, 7.434, 5.737], [3.409, 5.335, 10.095], [4.45, 2.051, 6.51], [3.603, 6.749, 2.906], [3.598, 9.171, 3.932], [6.887, 1.344, 5.261], [4.06, 9.334, 6.98], [1.782, 2.651, 7.776], [0.712, 9.176, 8.624], [9.68, 6.749, 8.8], [8.383, 4.361, 9.106], [9.11, 2.548, 4.453], [3.678, 2.932, 9.823], [0.86, 5.47, 5.205], [1.41, 2.886, 4.76], [9.673, 7.764, 6.365], [5.117, 8.682, 1.877], [6.672, 1.044, 8.037], [7.231, 0.037, 0.469], [7.331, 8.238, 4.854], [9.49, 1.976, 1.25], [3.951, 3.993, 2.558], [3.253, 4.759, 4.727], [6.01, 4.302, 0.645], [1.995, 1.787, 1.124], [9.899, 9.158, 1.172]], "Si": [[3.646, 8.305, 2.557], [3.655, 6.203, 8.703], [5.99, 5.456, 6.985], [8.122, 4.399, 7.537], [5.587, 9.763, 0.809], [3.317, 1.419, 0.263], [6.934, 9.823, 8.823], [0.124, 2.878, 8.225], [0.698, 2.843, 1.129], [0.852, 8.95, 2.45], [8.719, 7.365, 7.622], [7.694, 1.915, 3.883], [3.964, 9.101, 8.612]], "Ta": [[0.542, 1.136, 4.812], [2.976, 1.245, 7.232], [7.142, 4.65, 2.057], [0.008, 5.739, 2.588], [1.297, 8.06, 9.989], [7.239, 6.395, 4.669]]}}, "structure_relaxed_by_dft": {"cubic_cell_side_angstrom": 10.138, "positions_angstrom": {"Al": [[4.35, 4.156, 0.884], [7.815, 9.876, 4.869], [2.432, 4.017, 8.995], [8.747, 0.4, 1.539], [9.588, 9.965, 7.645], [2.445, 3.753, 3.526], [4.544, 5.539, 3.787], [3.072, 8.965, 5.527], [6.189, 2.114, 6.78], [9.672, 5.363, 9.869], [2.474, 5.613, 5.998], [0.629, 7.232, 5.143], [9.904, 4.034, 5.129]], "N": [[5.462, 9.11, 9.346], [6.236, 6.006, 3.031], [7.695, 6.091, 6.999], [3.036, 7.746, 9.023], [8.749, 5.512, 1.337], [8.738, 5.245, 4.044], [0.853, 0.234, 3.305], [2.756, 5.228, 7.7], [6.564, 3.858, 7.111], [8.108, 8.893, 8.094], [5.478, 5.92, 5.462], [7.981, 0.45, 3.191], [1.018, 4.033, 2.351], [1.917, 0.256, 5.96], [0.424, 7.557, 3.362], [9.552, 3.754, 6.938], [2.286, 8.693, 1.505], [3.168, 0.439, 9.002], [0.681, 3.728, 9.697]], "O": [[0.848, 6.393, 0.696], [9.268, 0.155, 5.871], [5.22, 6.208, 8.244], [6.906, 3.075, 3.105], [9.658, 1.418, 8.373], [4.624, 0.908, 1.072], [2.313, 7.407, 5.748], [3.42, 5.318, 10.106], [4.447, 2.028, 6.501], [3.598, 6.714, 2.9], [3.614, 9.137, 3.918], [6.913, 1.367, 5.285], [4.077, 9.354, 6.959], [1.789, 2.654, 7.762], [0.705, 9.219, 8.63], [9.726, 6.789, 8.787], [8.36, 4.434, 9.131], [9.125, 2.537, 4.449], [3.682, 2.925, 9.835], [0.856, 5.458, 5.224], [1.423, 2.87, 4.743], [9.683, 7.75, 6.358], [5.13, 8.638, 1.869], [6.682, 1.045, 8.055], [7.212, 0.021, 0.459], [7.269, 8.268, 4.875], [9.461, 1.987, 1.241], [3.95, 3.948, 2.559], [3.265, 4.734, 4.736], [6.041, 4.323, 0.69], [1.96, 1.752, 1.081], [9.9, 9.163, 1.183]], "Si": [[3.651, 8.271, 2.55], [3.661, 6.191, 8.726], [5.993, 5.479, 6.998], [8.111, 4.42, 7.564], [5.578, 9.731, 0.803], [3.309, 1.405, 0.247], [6.93, 9.81, 8.82], [0.124, 2.875, 8.213], [0.683, 2.837, 1.112], [0.848, 8.938, 2.447], [8.728, 7.37, 7.613], [7.692, 1.943, 3.894], [3.961, 9.102, 8.581]], "Ta": [[0.544, 1.116, 4.811], [2.96, 1.241, 7.203], [7.183, 4.687, 2.091], [10.127, 5.725, 2.616], [1.288, 8.054, 9.96], [7.209, 6.429, 4.678]]}}, "run_times": ["a learned potential's quench at 7 K/ps in LAMMPS, 4 melts to a run, 4 runs (398 to 403 atoms): 4,607 to 5,940 s each on 4 vCPUs (AMD EPYC).", "a learned potential's quench of 6 small cells in LAMMPS (83 atoms): 206 s on 4 vCPUs (AMD EPYC).", "r²SCAN relaxation, 6 runs (80 to 83 atoms): 42 to 89 s each on 16 vCPUs (Intel Xeon).", "r²SCAN single point, 6 runs (80 to 83 atoms): 9 to 13 s each on 16 vCPUs (Intel Xeon).", "HSE06 single point, 6 runs (80 to 83 atoms): 20 to 29 s each on 16 vCPUs (Intel Xeon)."]}